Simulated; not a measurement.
{"series": "Wet etching by water, helped by F⁻, with 3 further water molecules: Si(SiH₃)–SiH₃, with H or F on the centre", "what_changes": "the number of F groups on the centre", "about": "These values are gathered from the members' own records, and the series may have further members that aren't given here. A pair of members is compared in the methods that have both. The methods disagree on it if two put it in opposite orders, each by more than any stated margin, and it's otherwise too close to tell if one is within that margin. Signs are counted likewise. A percentage is null where the mean size is within the margin. Agreement between methods doesn't show that they're right.", "quantities": [{"quantity": "the free-energy barrier at 25 °C, in kJ/mol, as the largest rise from the separate reactants, their complex or an intermediate", "methods_and_checks": ["Each cluster is a free molecule, whose name gives the bond that breaks after a dash, or as atoms 1 and 2 of its SMILES, and one step's rate isn't a film's etch rate. The functionals' values are def2-TZVPD single points by PySCF 2.15.1, in SMD water unless another continuum is named, on B3LYP-D4's structures, which a learned potential proposed, and with B3LYP-D4's vibrations. Any CCSD(T) is Psi4 1.11's DLPNO, with MP2's correction to the basis limit and ωB97M-V's solvation. The separate reactants are the cluster alone, and the etchant with its waters, each at 1 mol/L but for water, which is pure. Every method's barrier is along the path whose top is the lowest found by ωB97M-V, though it may start from a minimum beside that path, and every method's highest free energy is on that same path, which needn't be the lowest by the other methods. These calculations missed their check against measurements. ωB97M-V's barriers are 13 kJ/mol (17%) off on average for molecules in water, and order 49 of 53 clearly different pairs rightly, but its differences are about as far off as the measured ones are large. Against films' etch rates it's 27 kJ/mol (30%) off for Si, Ge and their compounds, and 44 (54%) too low for metals' oxides. It orders only 24 of 35 clear pairs of films rightly, and wrongly makes nitride faster than silica in dilute HF, and Ge slower than Si in H₂O₂.", "Water's own path also runs in such a bath, so a barrier above water's doesn't mean that this etchant slows the step."], "members": [{"member": "SiH₂(SiH₃)–SiH₃", "note": "Direct. Its record lists a doubt.", "ωB97M-V": 127.1, "PBE0-D3(BJ)": 130.4, "r²SCAN-D4": 131.4, "LC-ωPBE-D3(BJ)": 146.5, "CCSD(T)": 139.6, "ωB97M-V in C-PCM": 113.4}, {"member": "Si(SiH₃)F₂–SiH₃", "note": "Associative.", "ωB97M-V": 70.4, "PBE0-D3(BJ)": 70.2, "r²SCAN-D4": 64.1, "LC-ωPBE-D3(BJ)": 92.0, "CCSD(T)": 86.7, "ωB97M-V in C-PCM": 62.6}], "agreement": {"margin": 4.0, "all methods": {"on_each_member's_sign": {"agree": 2, "disagree": 0}, "on_each_pair's_order": {"agree": 1, "disagree": 0}}, "PBE0-D3(BJ) against ωB97M-V": {"on_each_member's_sign": {"agree": 2, "disagree": 0}, "on_each_pair's_order": {"agree": 1, "disagree": 0}, "mean_difference": 1.55, "mean_absolute_difference_as_percent_of_the_mean_size": 1.8, "mean_absolute_difference_in_changes_between_members_as_percent_of_their_mean_size": 6.2}, "r²SCAN-D4 against ωB97M-V": {"on_each_member's_sign": {"agree": 2, "disagree": 0}, "on_each_pair's_order": {"agree": 1, "disagree": 0}, "mean_difference": -1.0, "mean_absolute_difference_as_percent_of_the_mean_size": 5.4, "mean_absolute_difference_in_changes_between_members_as_percent_of_their_mean_size": 18.7}, "LC-ωPBE-D3(BJ) against ωB97M-V": {"on_each_member's_sign": {"agree": 2, "disagree": 0}, "on_each_pair's_order": {"agree": 1, "disagree": 0}, "mean_difference": 20.5, "mean_absolute_difference_as_percent_of_the_mean_size": 20.8, "mean_absolute_difference_in_changes_between_members_as_percent_of_their_mean_size": 3.9}, "CCSD(T) against ωB97M-V": {"on_each_member's_sign": {"agree": 2, "disagree": 0}, "on_each_pair's_order": {"agree": 1, "disagree": 0}, "mean_difference": 14.4, "mean_absolute_difference_as_percent_of_the_mean_size": 14.6, "mean_absolute_difference_in_changes_between_members_as_percent_of_their_mean_size": 6.7}, "ωB97M-V in C-PCM against ωB97M-V": {"on_each_member's_sign": {"agree": 2, "disagree": 0}, "on_each_pair's_order": {"agree": 1, "disagree": 0}, "mean_difference": -10.7, "mean_absolute_difference_as_percent_of_the_mean_size": 10.9, "mean_absolute_difference_in_changes_between_members_as_percent_of_their_mean_size": 10.4}}}, {"quantity": "the path's highest free energy above the separate reactants at 25 °C, in kJ/mol", "methods_and_checks": ["Each cluster is a free molecule, whose name gives the bond that breaks after a dash, or as atoms 1 and 2 of its SMILES, and one step's rate isn't a film's etch rate. The functionals' values are def2-TZVPD single points by PySCF 2.15.1, in SMD water unless another continuum is named, on B3LYP-D4's structures, which a learned potential proposed, and with B3LYP-D4's vibrations. Any CCSD(T) is Psi4 1.11's DLPNO, with MP2's correction to the basis limit and ωB97M-V's solvation. The separate reactants are the cluster alone, and the etchant with its waters, each at 1 mol/L but for water, which is pure. Every method's barrier is along the path whose top is the lowest found by ωB97M-V, though it may start from a minimum beside that path, and every method's highest free energy is on that same path, which needn't be the lowest by the other methods. These calculations missed their check against measurements. ωB97M-V's barriers are 13 kJ/mol (17%) off on average for molecules in water, and order 49 of 53 clearly different pairs rightly, but its differences are about as far off as the measured ones are large. Against films' etch rates it's 27 kJ/mol (30%) off for Si, Ge and their compounds, and 44 (54%) too low for metals' oxides. It orders only 24 of 35 clear pairs of films rightly, and wrongly makes nitride faster than silica in dilute HF, and Ge slower than Si in H₂O₂.", "Water's own path also runs in such a bath, so a barrier above water's doesn't mean that this etchant slows the step."], "members": [{"member": "SiH₂(SiH₃)–SiH₃", "ωB97M-V": 127.1, "PBE0-D3(BJ)": 130.4, "r²SCAN-D4": 131.4, "LC-ωPBE-D3(BJ)": 146.5, "CCSD(T)": 139.6, "ωB97M-V in C-PCM": 113.4}, {"member": "Si(SiH₃)F₂–SiH₃", "ωB97M-V": 70.4, "PBE0-D3(BJ)": 70.2, "r²SCAN-D4": 64.1, "LC-ωPBE-D3(BJ)": 92.0, "CCSD(T)": 86.7, "ωB97M-V in C-PCM": 59.4}], "agreement": {"margin": 4.0, "all methods": {"on_each_member's_sign": {"agree": 2, "disagree": 0}, "on_each_pair's_order": {"agree": 1, "disagree": 0}}, "PBE0-D3(BJ) against ωB97M-V": {"on_each_member's_sign": {"agree": 2, "disagree": 0}, "on_each_pair's_order": {"agree": 1, "disagree": 0}, "mean_difference": 1.55, "mean_absolute_difference_as_percent_of_the_mean_size": 1.8, "mean_absolute_difference_in_changes_between_members_as_percent_of_their_mean_size": 6.2}, "r²SCAN-D4 against ωB97M-V": {"on_each_member's_sign": {"agree": 2, "disagree": 0}, "on_each_pair's_order": {"agree": 1, "disagree": 0}, "mean_difference": -1.0, "mean_absolute_difference_as_percent_of_the_mean_size": 5.4, "mean_absolute_difference_in_changes_between_members_as_percent_of_their_mean_size": 18.7}, "LC-ωPBE-D3(BJ) against ωB97M-V": {"on_each_member's_sign": {"agree": 2, "disagree": 0}, "on_each_pair's_order": {"agree": 1, "disagree": 0}, "mean_difference": 20.5, "mean_absolute_difference_as_percent_of_the_mean_size": 20.8, "mean_absolute_difference_in_changes_between_members_as_percent_of_their_mean_size": 3.9}, "CCSD(T) against ωB97M-V": {"on_each_member's_sign": {"agree": 2, "disagree": 0}, "on_each_pair's_order": {"agree": 1, "disagree": 0}, "mean_difference": 14.4, "mean_absolute_difference_as_percent_of_the_mean_size": 14.6, "mean_absolute_difference_in_changes_between_members_as_percent_of_their_mean_size": 6.7}, "ωB97M-V in C-PCM against ωB97M-V": {"on_each_member's_sign": {"agree": 2, "disagree": 0}, "on_each_pair's_order": {"agree": 1, "disagree": 0}, "mean_difference": -12.3, "mean_absolute_difference_as_percent_of_the_mean_size": 12.5, "mean_absolute_difference_in_changes_between_members_as_percent_of_their_mean_size": 4.8}}}]}